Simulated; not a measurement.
{"material": "amorphous Al₆₁Si₃₂Ti₇ oxide", "family": "silicate, aluminate and oxynitride glasses", "design": {"Al": 61, "Mg": 0, "Sr": 0, "La": 0, "Y": 0, "Sc": 0, "Ta": 0, "Ti": 7, "nitrogen": 0}, "nominal_atomic_percent": {"Al": 22.64, "Si": 11.87, "Ti": 2.6, "O": 62.89}, "method": "One small cell of this glass, which a learned potential quenched from the melt. r²SCAN in the DFT code relaxed the atoms without spin, in a cell whose volume the potential had set, and HSE06 was run on the result. A gap lies between a cell's highest filled and lowest empty levels at Γ, so tail and defect states count. The formation energy is from the elements' crystals and O₂ and N₂ molecules, with no correction. The quench is many orders of magnitude faster than any real melt's, and the glass has no hydrogen or pores, so a deposited film may be denser or lighter. This composition may crystallise or unmix when it is really melted.", "check_against_measurements": "None of these values has been checked against measurements.", "atoms_in_the_cell": {"Al": 18, "O": 49, "Si": 9, "Ti": 2}, "shows_crystalline_order": false, "formation_energy_ev_per_atom": -3.035, "r2scan_gap_ev": 4.105, "hse06_gap_ev": 5.482, "relaxation": {"converged": true, "steps": 6, "energy_change_ev": -0.101, "largest_force_left_ev_per_angstrom": 0.044}, "structure_from_the_learned_potential": {"cubic_cell_side_angstrom": 9.976, "positions_angstrom": {"Al": [[9.597, 9.952, 0.056], [9.536, 8.569, 3.027], [8.021, 7.87, 0.417], [3.784, 7.615, 7.083], [7.321, 1.962, 1.449], [1.579, 9.07, 7.739], [6.089, 3.709, 6.273], [6.221, 1.763, 4.562], [9.963, 2.874, 1.364], [9.193, 2.726, 6.029], [8.633, 5.005, 2.604], [4.533, 6.092, 9.854], [4.257, 3.992, 3.457], [6.387, 6.796, 7.471], [3.002, 1.611, 1.614], [8.263, 5.686, 5.842], [9.717, 4.035, 8.367], [3.325, 0.906, 6.058]], "O": [[3.038, 9.285, 6.779], [7.397, 2.506, 5.718], [0.279, 6.987, 3.315], [0.342, 4.571, 2.047], [0.768, 3.02, 9.701], [8.077, 6.134, 1.277], [6.729, 1.036, 2.985], [2.719, 1.857, 7.427], [8.221, 4.205, 9.312], [2.264, 7.523, 8.299], [6.602, 5.35, 6.466], [7.567, 9.865, 6.727], [1.09, 0.325, 9.021], [3.005, 1.919, 9.809], [8.299, 5.393, 4.195], [5.303, 3.17, 7.709], [3.467, 6.758, 5.612], [4.045, 2.748, 2.345], [5.558, 8.248, 6.712], [0.187, 2.371, 7.547], [5.321, 0.426, 8.194], [9.132, 4.394, 6.64], [8.19, 3.371, 2.044], [6.011, 2.03, 0.331], [8.91, 1.391, 0.801], [2.533, 1.3, 4.586], [0.175, 8.993, 6.763], [4.986, 5.625, 3.583], [3.258, 9.858, 1.725], [7.244, 6.756, 9.1], [6.909, 9.04, 1.129], [5.199, 0.692, 5.631], [1.298, 1.924, 2.277], [5.201, 3.215, 4.768], [5.799, 4.98, 0.352], [8.644, 8.9, 8.895], [0.034, 2.271, 4.595], [4.384, 7.55, 0.829], [0.519, 9.816, 3.653], [4.767, 6.572, 8.174], [3.009, 5.277, 9.684], [7.876, 8.686, 3.579], [8.112, 7.28, 6.726], [3.029, 7.47, 3.04], [9.47, 8.661, 1.235], [5.212, 8.8, 3.105], [0.612, 5.524, 8.502], [2.651, 5.039, 3.653], [1.34, 6.869, 0.741]], "Si": [[3.652, 6.343, 4.104], [1.79, 6.232, 9.282], [3.972, 8.475, 2.059], [1.083, 1.304, 3.86], [6.694, 9.292, 2.705], [1.586, 1.954, 8.646], [8.658, 8.746, 7.229], [5.949, 9.807, 6.854], [7.312, 5.322, 0.007]], "Ti": [[1.419, 6.065, 2.391], [4.813, 2.022, 8.989]]}}, "structure_relaxed_by_dft": {"cubic_cell_side_angstrom": 9.976, "positions_angstrom": {"Al": [[9.605, 9.944, 0.054], [9.549, 8.572, 3.012], [7.997, 7.863, 0.403], [3.766, 7.598, 7.088], [7.354, 1.955, 1.44], [1.574, 9.064, 7.738], [6.079, 3.698, 6.293], [6.223, 1.78, 4.557], [0.016, 2.897, 1.361], [9.221, 2.76, 6.017], [8.652, 5.022, 2.599], [4.521, 6.079, 9.863], [4.249, 4.009, 3.461], [6.367, 6.788, 7.48], [3.025, 1.613, 1.614], [8.245, 5.688, 5.829], [9.711, 4.048, 8.37], [3.31, 0.907, 6.052]], "O": [[3.03, 9.277, 6.77], [7.406, 2.528, 5.713], [0.256, 6.97, 3.296], [0.353, 4.583, 2.032], [0.796, 3.042, 9.689], [8.058, 6.127, 1.268], [6.734, 1.034, 2.984], [2.696, 1.855, 7.405], [8.196, 4.197, 9.29], [2.249, 7.519, 8.311], [6.598, 5.342, 6.48], [7.561, 9.862, 6.715], [1.091, 0.325, 9.016], [3.023, 1.916, 9.8], [8.246, 5.363, 4.188], [5.302, 3.144, 7.731], [3.463, 6.741, 5.617], [4.067, 2.755, 2.349], [5.551, 8.239, 6.706], [0.181, 2.389, 7.55], [5.319, 0.395, 8.213], [9.158, 4.428, 6.632], [8.209, 3.369, 2.045], [6.03, 2.001, 0.333], [8.945, 1.392, 0.803], [2.539, 1.297, 4.572], [0.172, 9.012, 6.738], [5.011, 5.622, 3.616], [3.26, 9.857, 1.726], [7.215, 6.754, 9.103], [6.891, 9.051, 1.11], [5.203, 0.698, 5.639], [1.32, 1.935, 2.278], [5.182, 3.213, 4.789], [5.787, 4.962, 0.349], [8.657, 8.895, 8.879], [0.034, 2.271, 4.58], [4.389, 7.538, 0.835], [0.535, 9.812, 3.649], [4.744, 6.547, 8.17], [2.989, 5.275, 9.72], [7.887, 8.685, 3.562], [8.11, 7.287, 6.725], [3.033, 7.462, 3.044], [9.442, 8.657, 1.226], [5.218, 8.79, 3.106], [0.555, 5.567, 8.582], [2.663, 5.051, 3.639], [1.363, 6.914, 0.78]], "Si": [[3.659, 6.342, 4.107], [1.773, 6.245, 9.323], [3.973, 8.468, 2.062], [1.092, 1.306, 3.85], [6.695, 9.283, 2.689], [1.606, 1.96, 8.65], [8.662, 8.75, 7.214], [5.941, 9.801, 6.855], [7.298, 5.315, 0.004]], "Ti": [[1.437, 6.073, 2.387], [4.841, 2.001, 9.006]]}}, "run_times": ["a learned potential's quench at 7 K/ps in LAMMPS, 4 melts to a run, 4 runs (396 to 399 atoms): 5,288 to 5,336 s each on 4 vCPUs (AMD EPYC).", "a learned potential's quench of 6 small cells in LAMMPS (81 atoms): 313 s on 4 vCPUs (AMD EPYC).", "r²SCAN relaxation, 6 runs (78 to 81 atoms): 13 to 60 s each on 16 vCPUs (AMD EPYC, Intel Xeon).", "r²SCAN single point, 6 runs (78 to 81 atoms): 9 to 15 s each on 16 vCPUs (AMD EPYC, Intel Xeon).", "HSE06 single point, 6 runs (78 to 81 atoms): 17 to 36 s each on 16 vCPUs (AMD EPYC)."]}